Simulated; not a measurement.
{"series": "Pairs of a vacancy of N with a defect on a site of B in zinc-blende BN, at the charge +1", "what_changes": "the partner", "about": "These values are gathered from the members' own records, and the series may have further members that aren't given here. A pair of members is compared in the methods that have both. The methods disagree on it if two put it in opposite orders, each by more than any stated margin, and it's otherwise too close to tell if one is within that margin. Signs are counted likewise. A percentage is null where the mean size is within the margin. Agreement between methods doesn't show that they're right.", "quantities": [{"quantity": "the relaxation volume with the Fermi level tied to the conduction band's edge, in Å³", "methods_and_checks": ["Plane-wave PAW DFT, from supercells' stresses, with each method on its own lattice. Against measurements, and as a share of their mean size, HSE06 missed the volumes of 12 dopants in Si, Ge, GaAs and diamond by 20% on average, the pressure shifts of 16 levels in Si, Ge, GaAs and InP by 19%, and the traceless dipoles of 6 defects in Si and diamond by 26%, with every clear sign right. Most of those levels' shifts are largely the band's own. No other host was checked, and so no oxide or nitride."], "members": [{"member": "Be on a site of B", "HSE06": 4.0, "DD-r²SCAN": 4.0, "r²SCAN": 4.0}, {"member": "C on a site of B", "HSE06": -1.1, "DD-r²SCAN": -1.0, "r²SCAN": -1.0}, {"member": "Mg on a site of B", "HSE06": 8.2, "DD-r²SCAN": 8.2, "r²SCAN": 8.2}, {"member": "Si on a site of B", "HSE06": 4.2, "DD-r²SCAN": 4.3, "r²SCAN": 4.3}], "agreement": {"margin": 0.7, "all methods": {"on_each_member's_sign": {"agree": 4, "disagree": 0}, "on_each_pair's_order": {"agree": 5, "disagree": 0, "too_close_to_tell": 1}}, "DD-r²SCAN against HSE06": {"on_each_member's_sign": {"agree": 4, "disagree": 0}, "on_each_pair's_order": {"agree": 5, "disagree": 0, "too_close_to_tell": 1}, "mean_difference": 0.05, "mean_absolute_difference_as_percent_of_the_mean_size": 1.1, "mean_absolute_difference_in_changes_between_members_as_percent_of_their_mean_size": 1.4}, "r²SCAN against HSE06": {"on_each_member's_sign": {"agree": 4, "disagree": 0}, "on_each_pair's_order": {"agree": 5, "disagree": 0, "too_close_to_tell": 1}, "mean_difference": 0.05, "mean_absolute_difference_as_percent_of_the_mean_size": 1.1, "mean_absolute_difference_in_changes_between_members_as_percent_of_their_mean_size": 1.4}}}]}